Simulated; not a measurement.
{"material": "R3c LiTaO₃(11-20) on R-3c LaAlO₃(11-20)", "family": "junctions of semiconductors and insulators", "design": {"substrate": "LaAlO3", "film": "LiTaO3", "fit": 1}, "method": "One abrupt interface between two stoichiometric slabs in vacuum, at 0 K, with the film strained to the substrate. Indices are on the axes of each space group's standard setting. Each crystal was relaxed beforehand in r²SCAN+rVV10 in VASP. The learned potential PET-MAD ranked its faces and endings, and with D3 chose the arrangement, and but for magnetic metals and some other magnets set the film's thinning and inner displacements and each slab's far face, which DFT holds as they are. r²SCAN+rVV10 in our DFT code (PAW, 480 eV, dipole correction) relaxed up to 6 Å on each side of the interface, and the same atoms of each slab alone, for up to three pairs of endings. The values are those of the pair with the highest work of separation less the cost of its two cuts, which is the potential's less what the bare slabs gain in DFT. Band edges are those of the unstrained bulk crystals in HSE06, plus any spin–orbit shift from r²SCAN in VASP, lined up by the atoms' potentials in each slab's middle, and followed to the interface along any field there.", "check_against_measurements": {"summary": "The valence offsets were compared with published measurements on 103 pairs, whatever face was measured, and the conduction offsets on 40, many of them derived from measured gaps. They were 0.91 and 0.93 eV off (root mean square). Half of the valence offsets were within 0.38 eV, but 19 missed by over 1 eV, and the worst by 3.9 eV. Sorted afterwards, those with a face that is said to be made neutral by a partly filled plane, or with a warning of a field, did no better than predicting no change, and those with a gap of over 6 eV were about 1.2 eV off. The work and the dipole are unchecked. About a fifth of the library was added after this comparison: most of its magnets, ordered alloys and semimetals, every crystal of over 24 atoms, and those with Pr, Nd or a noble gas.", "properties": {"valence offset": {"bar": "missed, with a mean error in a change of 0.92 eV, against a bar of 0.35 and 1.76 for predicting no change", "least_change_taken_as_resolved": "0.95 eV"}, "conduction offset": {"bar": "missed, with a mean error in a change of 0.70 eV, against a bar of 0.35 and 1.42 for predicting no change", "least_change_taken_as_resolved": "0.95 eV"}}}, "known_limit": "Our DFT code often warns that a k-mesh, which is shifted off Γ, lacks the crystal's symmetry. For 107 bulk crystals with that warning, the HSE06 gaps were within 0.1 eV of VASP's. Its effect on the slabs is untested.", "warnings": ["Nothing tests how far the two crystals would react in time, or whether this interface could be grown. Other faces, endings or oxygen contents can give very different values."], "caution": "Some of these results are doubtful; see the notes after them.", "substrate": {"formula": "LaAlO3", "space_group": "R-3c", "lattice_lengths_A": [5.35, 5.35, 13.066], "face": "(11-20)", "cells_in_the_ending": 1, "outer_planes_before_relaxing": "O₂, La₂Al₂O at 1.4 Å, O at 1.6 Å, O₄ at 2.8 Å (the cut goes through a plane of O₄, and leaves it partly filled, with O₂)", "on_the_relaxed_bare_face": "each element's outermost atom lies at a depth of 0.0 Å for O, 0.9 Å for La and 1.1 Å for Al", "hse06_gap_eV": 5.24, "r2scan_rvv10_gap_without_spin_orbit_coupling_eV": 4.34, "spin_orbit_coupling_included": true, "bare_ionisation_energy_eV": 7.64, "bare_electron_affinity_eV": 2.4}, "film": {"formula": "LiTaO3", "space_group": "R3c", "lattice_lengths_A": [5.113, 5.113, 13.757], "face": "(11-20)", "cells_in_the_ending": 1, "outer_planes_before_relaxing": "O₂, O at 0.3 Å, Li₂Ta₂ at 1.0 Å, O₂ at 1.8 Å", "on_the_relaxed_bare_face": "each element's outermost atom lies at a depth of 0.0 Å for O, 0.6 Å for Li and 0.9 Å for Ta", "note": "The lattice lengths are the unstrained crystal's, and the bare levels the strained film's.", "hse06_gap_eV": 5.24, "r2scan_rvv10_gap_without_spin_orbit_coupling_eV": 4.32, "spin_orbit_coupling_included": true, "bare_ionisation_energy_eV": 8.22, "bare_electron_affinity_eV": 2.97}, "fit": "1 cell of LiTaO₃(11-20) on 1 of LaAlO₃(11-20), with [1-10-1] along [1-10-1], in 40.4 Å² and 150 atoms; the film is strained by +4.4% and −4.8% in the plane and +0.9% along its normal", "values": {"valence_offset_eV": -0.44, "conduction_offset_eV": -0.44, "work_of_separation_J_per_m2": 3.18, "shortest_distance_across_A": 1.91, "interface_dipole_eV": 0.14, "alignment": "staggered (type II), with the lower conduction edge in LiTaO₃ and the higher valence edge in LaAlO₃"}, "standard_errors": {"work_of_separation_J_per_m2": 0.02, "valence_offset_eV": 0.01, "conduction_offset_eV": 0.01, "interface_dipole_eV": 0.19, "shortest_distance_across_A": 0.02}, "definitions": {"valence_offset_eV": "The film's valence edge less the substrate's.", "conduction_offset_eV": "The film's conduction edge less the substrate's.", "work_of_separation_J_per_m2": "The energy to part the interface into two relaxed slabs, with the film still strained.", "shortest_distance_across_A": "The shortest distance between an atom of the substrate and one of the film.", "interface_dipole_eV": "How far joining raises the film's levels against the substrate's, from where a common vacuum level puts them.", "standard_errors": "Rough allowances for tied endings, a field in a slab, charge in r²SCAN's bands or a semimetal's gap on the k-mesh. They aren't statistical, and leave out the method's own error."}, "search": ["the learned potential PET-MAD, with D3's dispersion, relaxed 64 placings of 6 pairs of endings, and has a work of separation of 3.32 J/m² for this one", "LaAlO₃ ends, before relaxing and in one cell of its face, in O₂, La₂Al₂O at 1.4 Å, O at 1.6 Å, O₄ at 2.8 Å (the cut goes through a plane of O₄, and leaves it partly filled, with O₂)", "LiTaO₃ ends, before relaxing and in one cell of its face, in O₂, O at 0.3 Å, Li₂Ta₂ at 1.0 Å, O₂ at 1.8 Å"], "other_endings": ["in the same DFT with LaAlO₃ ending in another arrangement of the same planes and LiTaO₃ ending in O, O at 0.7 Å, O at 1.0 Å, Li₂Ta₂ at 1.6 Å (the cut goes through a plane of O₃, and leaves it partly filled, with O), which ranks 0.04 J/m² behind: valence offset −0.46 eV, conduction offset −0.46 eV, dipole +0.51 eV and work of separation 3.15 J/m², with a bare ionisation energy of 7.63 eV for LaAlO₃, a bare ionisation energy of 8.61 eV for LiTaO₃ and O–Al nearest across (its joined cell's furthest atom, of Li, moved 0.43 Å; less sure, for a rearranged bare slab)", "in the same DFT with LaAlO₃ ending in another arrangement of the same planes, which ranks 0.05 J/m² behind: valence offset −0.44 eV, conduction offset −0.44 eV, dipole +0.15 eV and work of separation 3.19 J/m², with a bare ionisation energy of 7.63 eV for LaAlO₃ and O–Al nearest across (its joined cell's furthest atom, of O, moved 2.50 Å; less sure, for a rearranged joined cell and a rearranged bare slab)", "another pair of endings ties with the first, in this ranking or in the potential's alone, so its values could have come first"], "bonding": "shortest distance across 1.91 Å (O–Al, the film's atom first); contacts within 1.17 times their covalent radii and 0.7 Å of both atoms' shortest: O–Al 5.0 per nm² at 1.91–1.93 Å, Ta–O 5.0 per nm² at 1.97–2.00 Å, Li–O 5.0 per nm² at 2.14–2.18 Å, O–La 2.5 per nm² at 2.35 Å", "structure": {"cell_A": [[5.339, 0.0, 0.0], [-0.02, 7.558, 0.0], [0.0, 0.0, 51.84]], "symbols": "O O O La La Al Al O O O O O O La La Al Al O O O O O O La La Al Al O O O O O O La La Al Al O O O O O O La La Al Al O O O O O O La La Al Al O O O O O O La La Al Al O O O O O O Li Li Ta Ta O O O O O O Li Li Ta Ta O O O O O O Li Li Ta Ta O O O O O O Li Li Ta Ta O O O O O O Li Li Ta Ta O O O O O O Li Li Ta Ta O O O O O O Li Li Ta Ta O O O O O O Li Li Ta Ta O O O", "substrate_atoms": 70, "positions_from_the_learned_potential_A": [[1.69, 0.02, 6.53], [3.64, 3.76, 6.53], [-0.02, 5.67, 7.42], [2.65, 5.67, 7.47], [2.67, 1.89, 7.51], [0.2, 7.54, 7.62], [5.11, 3.8, 7.62], [-0.0, 1.89, 7.56], [4.12, 3.84, 9.11], [1.19, 7.49, 9.1], [3.9, 7.5, 8.68], [1.4, 3.83, 8.68], [2.66, 1.89, 10.11], [5.33, 1.89, 10.24], [5.32, 5.67, 10.25], [2.67, 3.77, 10.23], [2.65, 0.01, 10.23], [2.66, 5.67, 10.34], [1.39, 0.1, 11.63], [3.94, 3.67, 11.63], [1.29, 3.7, 11.53], [4.04, 0.08, 11.52], [5.32, 5.67, 12.76], [2.65, 5.67, 12.91], [2.66, 1.89, 12.91], [5.32, 7.56, 12.91], [5.33, 3.78, 12.91], [5.33, 1.89, 13.06], [3.92, 3.89, 14.17], [1.39, 7.45, 14.17], [4.06, 7.45, 14.32], [1.25, 3.89, 14.32], [2.66, 1.89, 15.43], [5.33, 1.89, 15.58], [5.32, 5.67, 15.58], [2.66, 3.78, 15.58], [2.65, 7.56, 15.58], [2.65, 5.67, 15.73], [1.26, 0.11, 16.85], [4.07, 3.67, 16.85], [1.4, 3.67, 17.0], [3.93, 0.11, 17.0], [5.32, 5.67, 18.11], [2.65, 5.67, 18.26], [2.66, 1.89, 18.26], [5.32, 7.56, 18.26], [5.33, 3.78, 18.26], [5.33, 1.89, 18.41], [3.97, 3.87, 19.57], [1.35, 7.45, 19.56], [4.01, 7.45, 19.61], [1.3, 3.9, 19.61], [2.65, 1.89, 20.75], [5.33, 1.89, 20.96], [5.32, 5.67, 20.93], [2.64, 3.77, 20.91], [2.69, 0.01, 20.91], [2.67, 5.67, 21.05], [1.36, 0.11, 22.29], [3.96, 3.64, 22.3], [1.3, 3.64, 22.24], [4.03, 0.17, 22.24], [5.28, 5.67, 23.3], [2.65, 5.67, 23.51], [2.66, 1.88, 23.5], [5.31, 7.53, 23.67], [-0.0, 3.8, 23.66], [0.02, 1.9, 23.86], [3.88, 7.33, 24.84], [1.39, 4.13, 24.85], [1.77, 4.29, 45.28], [3.48, 0.24, 45.31], [0.26, 1.98, 45.08], [2.38, 1.71, 44.71], [2.92, 5.64, 44.54], [5.02, 0.18, 44.39], [0.26, 3.82, 44.44], [5.0, 5.75, 44.41], [3.67, 3.34, 43.49], [1.53, 0.47, 43.37], [4.31, 0.51, 42.71], [0.92, 3.56, 42.72], [2.59, 5.68, 42.48], [0.42, 5.32, 41.6], [0.37, 1.71, 41.79], [2.79, 3.7, 41.88], [2.57, 7.47, 41.85], [2.52, 1.91, 41.24], [0.92, 7.11, 40.86], [4.23, 4.35, 40.79], [1.53, 4.28, 40.26], [3.58, 7.2, 40.17], [5.22, 1.9, 39.87], [2.99, 1.61, 39.21], [2.98, 5.39, 39.24], [-0.01, 7.46, 39.21], [-0.0, 3.68, 39.25], [5.21, 5.68, 38.58], [3.57, 3.39, 38.3], [1.55, 0.54, 38.21], [4.22, 0.54, 37.66], [0.91, 3.39, 37.57], [2.54, 5.68, 37.29], [0.31, 5.39, 36.63], [0.32, 1.61, 36.66], [2.67, 3.68, 36.63], [2.66, 7.46, 36.67], [2.55, 1.9, 36.0], [0.89, 7.17, 35.73], [4.21, 4.32, 35.63], [1.54, 4.32, 35.09], [3.56, 7.17, 34.99], [5.22, 1.9, 34.71], [2.99, 1.61, 34.05], [2.98, 5.39, 34.08], [-0.01, 7.46, 34.05], [-0.0, 3.68, 34.09], [5.21, 5.68, 33.42], [3.57, 3.39, 33.15], [1.55, 0.54, 33.05], [4.22, 0.54, 32.51], [0.91, 3.39, 32.41], [2.54, 5.68, 32.14], [0.31, 5.39, 31.48], [0.32, 1.61, 31.51], [2.67, 3.68, 31.47], [2.66, 7.46, 31.51], [2.55, 1.9, 30.85], [0.9, 7.16, 30.56], [4.2, 4.34, 30.48], [1.53, 4.34, 29.93], [3.58, 7.15, 29.84], [5.24, 1.9, 29.58], [3.01, 1.6, 28.91], [2.98, 5.4, 28.97], [-0.01, 7.43, 28.88], [-0.0, 3.67, 28.97], [5.2, 5.67, 28.21], [3.56, 3.41, 28.02], [1.59, 0.45, 27.93], [4.27, 0.62, 27.38], [0.86, 3.36, 27.28], [2.61, 5.67, 26.89], [0.12, 5.21, 26.14], [0.24, 1.71, 26.16], [2.62, 3.75, 26.38], [2.69, 7.53, 26.37], [2.51, 1.89, 25.84], [1.26, 7.28, 25.04], [4.04, 4.04, 25.08]], "relaxed_positions_A": [[1.69, 0.02, 6.53], [3.64, 3.76, 6.53], [-0.02, 5.67, 7.42], [2.65, 5.67, 7.47], [2.67, 1.89, 7.51], [0.2, 7.54, 7.62], [5.11, 3.8, 7.62], [-0.0, 1.89, 7.56], [4.12, 3.84, 9.11], [1.19, 7.49, 9.1], [3.9, 7.5, 8.68], [1.4, 3.83, 8.68], [2.66, 1.89, 10.11], [5.33, 1.89, 10.24], [5.32, 5.67, 10.25], [2.67, 3.77, 10.23], [2.65, 0.01, 10.23], [2.66, 5.67, 10.34], [1.39, 0.1, 11.63], [3.94, 3.67, 11.63], [1.29, 3.7, 11.53], [4.04, 0.08, 11.52], [5.32, 5.67, 12.76], [2.65, 5.67, 12.91], [2.66, 1.89, 12.91], [5.32, 7.56, 12.91], [5.33, 3.78, 12.91], [5.33, 1.89, 13.06], [3.92, 3.89, 14.17], [1.39, 7.45, 14.17], [4.06, 7.45, 14.32], [1.25, 3.89, 14.32], [2.66, 1.89, 15.43], [5.33, 1.89, 15.58], [5.32, 5.67, 15.58], [2.66, 3.78, 15.58], [2.65, 7.56, 15.58], [2.65, 5.67, 15.73], [1.26, 0.11, 16.85], [4.07, 3.67, 16.85], [1.4, 3.67, 17.0], [3.93, 0.11, 17.0], [5.32, 5.67, 18.11], [2.65, 5.67, 18.26], [2.66, 1.89, 18.26], [5.32, 7.56, 18.26], [5.33, 3.78, 18.26], [5.33, 1.89, 18.41], [3.96, 3.88, 19.57], [1.35, 7.45, 19.58], [4.02, 7.44, 19.63], [1.29, 3.9, 19.63], [2.65, 1.89, 20.76], [5.34, 1.89, 20.95], [5.32, 5.67, 20.94], [2.64, 3.77, 20.93], [2.69, 0.01, 20.93], [2.66, 5.67, 21.08], [1.36, 0.13, 22.33], [3.97, 3.62, 22.32], [1.31, 3.63, 22.28], [4.03, 0.18, 22.27], [5.28, 5.67, 23.33], [2.65, 5.67, 23.53], [2.67, 1.89, 23.53], [5.31, 7.54, 23.7], [-0.01, 3.79, 23.7], [0.01, 1.89, 23.93], [3.88, 7.29, 24.89], [1.37, 4.15, 24.9], [1.77, 4.28, 45.34], [3.48, 0.23, 45.37], [0.26, 1.97, 45.13], [2.38, 1.71, 44.76], [2.92, 5.64, 44.59], [5.03, 0.17, 44.44], [0.26, 3.81, 44.49], [5.01, 5.75, 44.47], [3.68, 3.34, 43.54], [1.54, 0.47, 43.43], [4.31, 0.51, 42.77], [0.93, 3.56, 42.78], [2.6, 5.67, 42.54], [0.43, 5.32, 41.65], [0.38, 1.7, 41.84], [2.8, 3.7, 41.93], [2.57, 7.47, 41.91], [2.52, 1.91, 41.3], [0.92, 7.1, 40.92], [4.23, 4.34, 40.85], [1.54, 4.27, 40.32], [3.59, 7.2, 40.22], [5.22, 1.9, 39.93], [3.0, 1.6, 39.27], [2.99, 5.38, 39.3], [-0.01, 7.45, 39.26], [0.0, 3.67, 39.3], [5.21, 5.67, 38.64], [3.58, 3.38, 38.36], [1.55, 0.53, 38.27], [4.22, 0.53, 37.72], [0.91, 3.38, 37.62], [2.54, 5.68, 37.35], [0.32, 5.38, 36.69], [0.33, 1.6, 36.72], [2.67, 3.67, 36.68], [2.66, 7.45, 36.72], [2.55, 1.9, 36.06], [0.9, 7.16, 35.78], [4.21, 4.31, 35.69], [1.54, 4.31, 35.14], [3.57, 7.16, 35.05], [5.22, 1.9, 34.77], [3.0, 1.6, 34.11], [2.99, 5.38, 34.14], [-0.01, 7.45, 34.11], [0.0, 3.67, 34.15], [5.21, 5.67, 33.48], [3.58, 3.38, 33.2], [1.55, 0.53, 33.11], [4.22, 0.53, 32.56], [0.91, 3.38, 32.47], [2.54, 5.68, 32.19], [0.32, 5.38, 31.53], [0.33, 1.6, 31.56], [2.67, 3.67, 31.53], [2.66, 7.45, 31.57], [2.55, 1.9, 30.9], [0.91, 7.16, 30.62], [4.2, 4.32, 30.53], [1.53, 4.33, 29.99], [3.59, 7.15, 29.9], [5.23, 1.89, 29.62], [3.02, 1.62, 28.97], [2.99, 5.4, 29.02], [-0.0, 7.44, 28.94], [0.01, 3.67, 28.99], [5.22, 5.67, 28.28], [3.57, 3.41, 28.06], [1.63, 0.44, 28.0], [4.29, 0.59, 27.41], [0.9, 3.3, 27.35], [2.61, 5.67, 26.94], [0.1, 5.51, 25.97], [0.16, 1.76, 26.1], [2.61, 3.77, 26.43], [2.69, 7.54, 26.43], [2.54, 1.89, 25.88], [1.23, 7.25, 25.1], [4.02, 4.04, 25.09]], "largest_force_eV_per_A": 0.043}, "notes_on_the_results": {"warnings": ["LaAlO₃'s bare levels, and so the dipole, are those of its partly filled plane, and may be far from a real surface's. So may the line-up, where the crystals hardly bond.", "In the slab of LiTaO₃, the elements' potentials have shifted from the bulk's by amounts that differ by 0.32 eV, and their mean places its edges."]}, "run_times": ["structure search with the learned potential PET-MAD and D3 (150 atoms): 644 s on 16 vCPUs (AMD EPYC).", "r²SCAN+rVV10 potentials and edges of a bulk crystal in our DFT code, 2 runs (10 atoms): 9 to 17 s each on 16 vCPUs (Intel Xeon).", "HSE06 band edges of a bulk crystal in our DFT code, 2 runs (10 atoms): 6 to 10 s each on 16 vCPUs (AMD EPYC).", "r²SCAN+rVV10 relaxation of a slab in our DFT code, 7 runs (70 to 150 atoms): 40 to 354 s each on 16 vCPUs (AMD EPYC, Intel Xeon).", "r²SCAN+rVV10 single point of a slab in our DFT code, 7 runs (70 to 150 atoms): 28 to 159 s each on 16 vCPUs (AMD EPYC, Intel Xeon)."]}